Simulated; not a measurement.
{"formula": "La2Ni6Al", "space_group": "P-3m1", "property": "orbital make-up of the electronic states", "method": {"name": "r²SCAN, with Löwdin's projections of the states", "program": "our DFT code", "known_error": "In our tests on 61 crystals, our DFT code and VASP agreed within 0.05 eV on a centre and 1 point on a share nine times in ten, but another choice of orbitals often changes a share by 10 to 60% of itself, and typically moves a centre by 0.1 eV, or by 0.3 for an early metal's d and 0.7 for a metal's p."}, "notes": ["Our DFT code projects the states on free atoms' orbitals, made orthogonal by Löwdin's method, and our own script averages over energy, so counts and shares are approximate.", "A shell's centre is the mean energy of the middle 80% of its filled states, over all its element's atoms, and its marks are the means around their 10% and 90% points. Its count includes its share of the bonds, so a formally empty shell has one too.", "Energies are from the Fermi level, and states are counted down to −12 eV, or −17 for La 5d and Al 3p. A shell may have gaps between its marks, so its centre is a mean and needn't be a level. Weight in a distant band can pull a mark far out, and the centre too.", "Densities of states are of both spins, and are converged to about 5%, except beside narrow peaks and in dips. Those at the Fermi level are averaged over about 0.1 eV, so beside a steep edge they take in its tail.", "The rest of the states lies in shells that aren't named, such as most elements' outer s, or in no orbital, as between the atoms. Most metals' empty p shells aren't projected on, so their neighbours' counts and shares take in part of that weight.", "The d shell of La is wide enough to take in part of the neighbours' states, so its weight in the filled states and at the Fermi level can be too high.", "The f shell of La is empty in the free atom, so its count is mixed in from other states, and its weight in the filled states and at the Fermi level depends much on the projection."], "values": {"filled_shells": {"La 5d": {"electrons_per_atom": 2.6, "centre_eV": -2.71, "lower_mark_eV": -5.0, "upper_mark_eV": -0.9}, "La 4f": {"electrons_per_atom": 0.3, "centre_eV": -1.72, "lower_mark_eV": -3.2, "upper_mark_eV": -0.6}, "Ni 3d": {"electrons_per_atom": 8.9, "centre_eV": -1.75, "lower_mark_eV": -3.0, "upper_mark_eV": -0.7}, "Al 3p": {"electrons_per_atom": 2.2, "centre_eV": -3.16, "lower_mark_eV": -8.2, "upper_mark_eV": -1.1}}, "states_at_the_fermi_level_per_eV_per_atom": 0.33, "mean_states_per_eV_per_atom_in_ranges_from_the_fermi_level": {"−1.5 to 0 eV": 1.92, "−0.3 to 0 eV": 0.37, "0 to 0.3 eV": 0.39, "0 to 1.5 eV": 0.56}, "shares_at_the_fermi_level_percent": {"Ni 3d": 47, "La 5d": 16, "Al 3p": 9, "La 4f": 2, "the rest": 26}, "states_at_the_fermi_level_per_eV_per_atom_of_its_element": {"La 5d": 0.24, "La 4f": 0.035, "Ni 3d": 0.23, "Al 3p": 0.26}}, "structure": {"cell": {"a": 5.303, "c": 5.782}, "sites": [["La", "2d", "1/3", "2/3", 0.1966], ["Ni", "6i", 0.1675, 0.8325, 0.671], ["Al", "1a", 0, 0, 0]], "relaxed_in": "r²SCAN", "starting_structure": "a guess, made by putting other elements into a known structure and scaling its cell"}, "ground_state": {"method": "r²SCAN", "program": "our DFT code", "energy_above_hull_meV_per_atom": 104, "magnetic_order": "none"}, "notes_on_the_results": {"notes": ["Within 1.5 eV of the Fermi level the density of states, per eV and atom and averaged over about 0.1 eV, is highest (3.23) at −1.40 eV. It stays above half of that from −2.98 to −0.58 eV, which reaches beyond those 1.5 eV. Within 1.5 eV of the Fermi level it is lowest (0.33) at the Fermi level."]}, "run_times": {"this_property": ["Our DFT code, r²SCAN single point with density of states (9 atoms, 384 k-points, 2,352-point k-mesh for the density of states): 15 s on 16 vCPUs (AMD EPYC)."]}}